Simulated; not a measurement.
{"property": "migration barrier, by several methods", "host": "YOF", "host_structure": "rhombohedral", "defect": "vacancy of F", "charge": 1, "unpaired_electrons": 0, "definition": "One hop of an atom of F into the fully charged vacancy, over the shortest distance between two sites of that element (in r²SCAN's perfect crystal, 2.58 Å), counted from the lower of its two ends. It had one elastic band, and no other path or form was sought, so it needn't be the barrier to long-range diffusion. That charge needn't be the stable one. This hop runs at 58° to the c axis, which lies along z.", "in_every_method": "The structures are r²SCAN's, in fixed supercells on the host's r²SCAN lattice, and the other methods' values are at those. A method shares the doubts of those that it builds on. There is no zero-point, thermal or spin–orbit term, and the two functionals have no added dispersion term. The supercells have no spin polarisation. A charged cell has a uniform background, and no correction, which would nearly cancel in a barrier.", "check_against_measurements": "The measured barriers were in cubic halides, LiH, MgO and SrTiO₃, and all but one were under 1 eV, so they say little of other oxides, nitrides or higher charges, whose errors may be several times as large.", "methods": [{"method": "r²SCAN", "program": "dft", "how": "Plane-wave PAW DFT at 520 eV, in 288 sites. The structures were relaxed with Γ alone, and the value is from single points with one mean-value k-point.", "known_error": "It missed 18 measured barriers of vacancies in simple salts and oxides by 0.10 eV on average (at worst 0.34 too low).", "barrier_eV": 0.13, "energies_of_the_band's_images_as_relaxed_eV": [0.0, 0.04, 0.11, 0.13, 0.11, 0.04, 0.0]}, {"method": "HSE06", "program": "dft", "how": "r²SCAN's value, plus the change from r²SCAN to HSE06 in self-consistent single points, in 96 sites at 520 eV with 2×2×2 k-points.", "known_error": "It missed 18 measured barriers of vacancies in simple salts and oxides by 0.12 eV on average (at worst 0.38 too low).", "barrier_eV": 0.1}, {"method": "RPA+ on r²SCAN's orbitals", "program": "dft", "how": "r²SCAN's value, plus the change from r²SCAN to exact exchange with random-phase correlation and a local short-range correction, evaluated once on r²SCAN's orbitals. That is for the whole cell of 96 sites at 500 eV, without the cores' correlation, at the one k-point (½, ½, 0).", "known_error": "It missed 18 measured barriers of vacancies in simple salts and oxides by 0.09 eV on average (at worst 0.33 too low). Another k-point moved its change by up to 0.24 eV in a test with a small gap, and by 0.03 or less in four others.", "barrier_eV": 0.13, "each_run_with_its_scf": ["24.4 minutes on 32 vCPUs, with 22 GiB", "24.6 minutes on 32 vCPUs, with 22 GiB"]}, {"method": "RPA+ on HSE06's orbitals", "program": "dft", "how": "HSE06's value, plus the change from HSE06 to exact exchange with random-phase correlation and a local short-range correction, evaluated once on HSE06's orbitals. That is for the whole cell of 96 sites at 500 eV, without the cores' correlation, at the one k-point (½, ½, 0).", "known_error": "It missed 18 measured barriers of vacancies in simple salts and oxides by 0.09 eV on average (at worst 0.34 too low). Other k-points moved its change by up to 0.05 eV in five hops in Si and Ge.", "barrier_eV": 0.13, "each_run_with_its_scf": ["28.1 minutes on 32 vCPUs, with 29 GiB", "29.6 minutes on 32 vCPUs, with 29 GiB"]}, {"method": "CCSD(T) embedded in RPA+", "program": "dft", "how": "The value in RPA+ on HSE06's orbitals, plus the change when coupled cluster with singles, doubles and perturbative triples replaces it for 56 electrons on and around 3 F and 4 Y, in the same cell and at the same k-point. It keeps about 8 to 11 virtual natural orbitals for each occupied one, with an MP2 correction for more. The rest of the crystal stays in RPA+.", "known_error": "It missed 18 measured barriers of vacancies in simple salts and oxides by 0.09 eV on average (at worst 0.34 too low). A larger region or more virtual orbitals moved it by up to 0.03 eV in five simple closed-shell hops.", "barrier_eV": 0.14, "each_run_with_its_scf_and_rpa": ["67.6 minutes on 32 vCPUs, with 37 GiB", "69.6 minutes on 32 vCPUs, with 37 GiB"]}], "warnings_in_those_runs": {"correlation_precision": "With these settings, the correlated method runs partly below double precision."}, "structures": {"about": "r²SCAN's places in the smaller cell, in Å, of the atoms near the change, at the minimum and then at the saddle, where like atoms are paired by nearness. A star marks CCSD(T)'s region.", "unit_cell_ang": [[-3.796, 0.0, 0.0], [1.898, -3.288, 0.0], [1.898, 1.096, 6.302]], "supercell_ang": [[-7.593, -4.384, -6.302], [0.0, 8.767, -6.302], [7.593, -4.384, -6.302]], "atoms": ["F* 0.00 0.00 0.00 → -0.71 -0.40 -0.53", "Y* -1.66 -0.96 1.33 → -1.72 -0.99 1.32", "Y* 0.33 0.19 -2.31 → 0.30 0.17 -2.39", "F* 0.28 2.30 -1.21 → 0.28 2.19 -1.15", "F* 2.13 -0.91 -1.21 → 2.04 -0.85 -1.14", "Y* 0.23 2.34 1.21 → 0.23 2.41 1.23", "Y* 2.14 -0.97 1.21 → 2.20 -1.01 1.23", "O 0.25 -2.06 1.81 → 0.25 -2.01 1.77", "O -1.66 1.25 1.81 → -1.62 1.22 1.77", "F -3.32 0.00 0.00 → -3.46 0.03 0.08", "F -1.66 -2.87 0.00 → -1.70 -3.01 0.08", "O -1.66 1.16 -2.77 → -1.67 1.20 -2.84", "O 0.17 -2.02 -2.77 → 0.20 -2.04 -2.84", "O 2.12 1.22 1.74 → 2.08 1.20 1.71"]}, "run_times": ["r²SCAN relaxation of the crystal, in the DFT code (6 atoms): 10 s on 16 vCPUs (AMD EPYC).", "r²SCAN relaxation, in the DFT code, 4 runs (95 to 287 atoms): 17 to 79 s each on 16 vCPUs (AMD EPYC).", "r²SCAN elastic band, in the DFT code, 2 runs (95 to 287 atoms): 36 to 181 s each on 32 vCPUs (AMD EPYC).", "r²SCAN single point, in the DFT code, 4 runs (95 to 287 atoms): 20 to 85 s each on 16 vCPUs (AMD EPYC).", "HSE06 single point, in the DFT code, 2 runs (95 atoms): 149 to 152 s each on 16 vCPUs (AMD EPYC).", "RPA+ single point on r²SCAN's orbitals, in the DFT code, 2 runs (95 atoms): 1,463 to 1,476 s each on 32 vCPUs (AMD EPYC).", "RPA+ single point on HSE06's orbitals, in the DFT code, 2 runs (95 atoms): 1,688 to 1,775 s each on 32 vCPUs (AMD EPYC).", "CCSD(T) within RPA+ single point on HSE06's orbitals, in the DFT code, 2 runs (95 atoms): 4,057 to 4,175 s each on 32 vCPUs (AMD EPYC)."]}